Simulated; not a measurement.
{"formula": "Ba4HfIr3O12", "space_group": "R-3m", "property": "magnetic ground state among collinear orders", "method": {"name": "r²SCAN", "program": "dft", "known_error": "On oxides and halides that come out as metals without a U in our tests, it told rightly whether a magnet has a net moment or is an antiferromagnet in 25 of 44, and gave moments to 32 of 38 that have no magnetic order. Its competing phases and elements may have used any of our builds. Put on one zero, their energies agreed within 0.13 meV per atom in nine of ten, but about one magnetic run in fifty ended in another state."}, "notes": ["The moments are spins alone, and a site's is that within a sphere whose radius is about 0.4 of its atom's shortest bond.", "A label such as Ir1 counts that element's sites, in the structure's order.", "The values with spin–orbit coupling rest on a further run, with no atom moved and the spins started along c. All the others leave it out.", "This is the lowest state found from seven collinear starts.", "Without a U, r²SCAN can turn an insulating oxide or halide with moments into a metal.", "r²SCAN can give a metal moments that are too large, or that the real one lacks, and can choose the wrong order."], "caution": "Some of these results are doubtful; see the notes after them.", "structure": {"cell": {"a": 5.809, "c": 28.84}, "sites": [["Ba", "6c", 0, 0, 0.1285], ["Ba", "6c", 0, 0, 0.2867], ["Hf", "3a", 0, 0, 0], ["Ir", "3b", 0, 0, 0.5], ["Ir", "6c", 0, 0, 0.4128], ["O", "18h", 0.1586, 0.8414, 0.4569], ["O", "18h", 0.1644, 0.8356, 0.626]], "relaxed_in": "r²SCAN", "starting_structure": "a guess, made by putting other elements into another crystal's structure, and relaxing or resizing it with learned potentials"}, "values": {"magnetic_order": "ferromagnetic", "kind_of_order_is_decided_in_this_method": false, "net_moment_μB_per_formula_unit": 0.83, "magnetisation_T": 0.034, "site_moments_μB": {"Ir1": 0.06, "Ir2": 0.14, "O1": 0.03}, "spin_polarisation_at_fermi_level_percent": -37, "with_spin_orbit": {"net_spin_moment_μB_per_formula_unit": 0.81}, "without_it_on_the_same_k_points": {"net_spin_moment_μB_per_formula_unit": 0.87}}, "ground_state": {"method": "r²SCAN", "program": "dft", "energy_above_hull_meV_per_atom": 0}, "notes_on_the_results": {"notes": ["Its moments are too faint for the states to be ranked, so the kind of order isn't decided.", "The polarisation is averaged over about 0.1 eV, and is negative since it favours the minority spin.", "The ground state's Fermi level lies about 0.2 eV below a gap of about 0.3 eV, with 1 hole between them for every 20 atoms. The majority spin has a gap of 0.52 eV, with the Fermi level within 0.05 eV of its lower edge."]}}